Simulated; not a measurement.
{"property": "local vibrational modes of a defect", "host": "monoclinic HfO₂", "formula": "HfO2", "defect": "C on a site of O paired with Sc on a site of Hf", "symbol": "C_O–Sc_Hf", "charge": "+2", "space_group_of_the_host": "P2_1/c", "series": ["Local modes of C on a site of O paired with another defect, in monoclinic HfO₂", "Local modes of C_O–Sc_Hf in monoclinic HfO₂, by charge", "Local modes of C_O–Sc_Hf(+2) across hosts"], "method": "Every value is calculated by DFT, and not measured, in the plane-wave PAW program VASP 6.6.1, and is in the meta-GGA r²SCAN unless it's under another method's name. The cell has 96 sites, on the lattice of r²SCAN in our DFT code, with one mean-value k-point, a cutoff of 500 eV and the PAW files C_GW_new, Hf_sv_GW, O_GW_new and Sc_sv_GW. Its charge has a uniform background, and its forces no correction for that. Each run began with a rough one in PBEsol, from neutral atoms, whose mismatch in charge can set off a BRMIX warning there. The form and spin that it starts from were the lowest at this charge in HSE06, in a search of many sites, shapes and spins in our DFT code, on an earlier build, in which this charge is stable for some Fermi levels. That leaves out states whose carrier spreads into the host's bands. Such a search misses a lower form in about 4% of cases. r²SCAN relaxed that start, and moved the light atom (C#1) by ±0.02 Å along three axes. The other force constants began as the perfect supercell's in r²SCAN, with guessed springs for new bonds. Those that a local mode needs were then calculated, by further moves along it, until at least 95% of it lay along calculated moves. That analysis is by our own code. To compare methods, the screened hybrid HSE06 and the GGAs PBEsol and RPBE were each set to relax the defect in that cell, and to move it there along the highest of those modes, up to three (only the highest of a degenerate set), allowing for a small change in their shape. All keep that one lattice. Each method's own would change its values. There is no dispersion term, spin–orbit coupling, temperature or zero-point expansion of the lattice.", "lab_check": "For modes of heavier atoms, r²SCAN passed a check against 45 measured lines in semiconductors, with none in an oxide. It found no mode for one. Its harmonic values of the rest were 2.0% off on average and 9% at worst, and its changes between defects in one host were 8% off, with the right sign in 269 of the 270 that were over 3%. HSE06 was about 2% off, and PBEsol and RPBE 3 to 4% too low. Over both H and heavier atoms, 45 isotope shifts were 4.6% off. Most of the measured lines were read in abstracts, reviews and tables, and no mode in a gap of the host's bands was among them.", "known_error": "In 95 defects in oxides, nitrides and other crystals with wide gaps, a cell of about twice this size changed local modes by 0.5% on average and 2.6% at most, but for one that relaxed otherwise. A 2×2×2 k-mesh changed those of about 120 defects by 0.2% on average and 3% at most. Harder PAW files at 950 eV changed 115 defects' modes by 0.5% on average and 7% at most. Moving every atom changed three defects' by at most 0.2%. A mode near a band's edge can count as local in one cell and not in another, and one can be missed if it's weakly localised, above all in a gap, or if it lies mostly on a displaced neighbour. Under 1,000 cm⁻¹ HSE06's values, which come from its forces, are now and then rough. ", "definitions": "A local mode here lies outside the perfect crystal's phonon bands (over 1% above their top, or in a gap and 2.5% clear of them), and has at least 30% of its kinetic energy on the light atoms and their neighbours. The defect's other atoms may have modes of their own, which are given apart, and only where they were calculated and lie over 2% above the bands. The point group is that of the atoms within about 3 Å of the defect, to 0.05 Å. Modes that it makes degenerate are given as one, at their mean, since the cell's shape and its k-points can split them, and can lower the point group too. Wavenumbers are harmonic unless they're called anharmonic, and are for each element's commonest isotope. Whether a mode shows in infrared absorption or Raman scattering isn't calculated. A light atom's force constants and own wavenumbers are with every other atom held, along its three principal axes, and aren't lines of a spectrum. Its quartiles are those of the wavenumbers among which its kinetic energy along that axis is shared once all atoms move. Inside the host's bands these are rough, since they rest mostly on the perfect crystal's force constants, and are no sharp lines. A small v is a vacancy.", "structure_in_r²SCAN": {"shape": "One Sc lies on a 7-fold site of Hf, with 6 O at 2.03 to 2.24 Å and 1 C at 2.66 Å. One C lies between the sites, with 2 O at 1.37 to 1.44 Å, 2 Hf at 2.29 to 2.44 Å and 1 Sc at 2.66 Å. A 3-fold site of O is empty, 2.22 Å from the Sc and 1.06 Å from the C. Those two atoms are 2.66 Å apart. Of the host's other atoms, these have drawn apart: Hf–O from 2.14 to 3.12 Å.", "point_group": "C1", "atoms_Å": {"C#1": "0.000 0.000 0.000", "O#2": "-0.051 0.167 -1.358", "O#3": "0.187 1.212 0.758", "Hf#4": "-1.932 0.657 1.044", "Hf#5": "1.321 -1.971 0.578", "Sc#6": "-1.319 -1.664 -1.596"}, "largest_force_left_eV/Å": 0.009}, "electrons_in_r²SCAN": {"net_spin_μB": 1, "moments_in_the_atoms'_spheres_μB": {"C#1": 0.35, "O#2": 0.1, "O#3": 0.06, "Hf#4": 0.14, "Hf#5": 0.08}, "least_gap_within_one_spin_at_the_k_point_eV": 2.94, "energies_of_other_net_spins_above_it_unrelaxed_eV": {"3 μB": 4.54}}, "top_of_the_host's_phonon_bands_in_r²SCAN": "820 cm⁻¹, from the force constants of a perfect cell of 144 sites. Those lack the long-range field of the longest longitudinal optical waves, which may lie higher, or in a gap. Without that field a gap among the optical bands can also close, and a mode in it then isn't listed.", "local_modes": [{"r²SCAN_wavenumber_cm⁻¹": 1082, "degeneracy": 1, "lies": "32% above the host's phonon bands", "motion": "It mainly stretches O#2–C#1.", "shares_of_its_kinetic_energy": {"C#1": 0.62, "O#2": 0.34, "O#3": 0.03}, "moves_for_a_longest_of_1": {"C#1": "-0.13 -0.47 0.87", "O#2": "0.04 0.19 -0.61", "O#3": "0.05 0.20 0.00"}, "changes_of_bonds_with_those_moves": {"C#1–O#2": 1.55, "C#1–O#3": 0.13, "C#1–Hf#4": -0.38, "C#1–Hf#5": -0.52, "C#1–Sc#6": 0.16}, "isotopes_in_r²SCAN": [{"change": "¹³C in place of ¹²C at C#1", "wavenumber_cm⁻¹": 1056, "shift_cm⁻¹": -25.9}, {"change": "¹⁸O in place of ¹⁶O at O#2", "wavenumber_cm⁻¹": 1062, "shift_cm⁻¹": -20.3}], "by_method_cm⁻¹": {"r²SCAN": 1082, "HSE06": 1130, "PBEsol": 1080, "RPBE": 1063, "r²SCAN on a shifted 2×2×2 k-mesh": 1083}, "methods'_range_as_%_of_their_mean": 6.1}, {"r²SCAN_wavenumber_cm⁻¹": 859, "degeneracy": 1, "lies": "5% above the host's phonon bands, but so near them that the longest longitudinal optical waves, which the cell lacks, may reach it", "motion": "It mainly stretches O#3–C#1.", "shares_of_its_kinetic_energy": {"C#1": 0.59, "O#3": 0.28, "O#2": 0.04}, "moves_for_a_longest_of_1": {"C#1": "-0.13 -0.85 -0.51", "O#2": "0.07 0.11 0.17", "O#3": "0.22 0.54 0.11"}, "changes_of_bonds_with_those_moves": {"C#1–O#2": -0.57, "C#1–O#3": 1.54, "C#1–Hf#4": 0.38, "C#1–Hf#5": -0.5, "C#1–Sc#6": -0.94}, "isotopes_in_r²SCAN": [{"change": "¹³C in place of ¹²C at C#1", "wavenumber_cm⁻¹": 840, "shift_cm⁻¹": -19.3}, {"change": "¹⁸O in place of ¹⁶O at O#3", "wavenumber_cm⁻¹": 846, "shift_cm⁻¹": -13.0}], "by_method_cm⁻¹": {"r²SCAN": 859, "HSE06": 933, "PBEsol": 878, "RPBE": 858, "r²SCAN on a shifted 2×2×2 k-mesh": 861}, "methods'_range_as_%_of_their_mean": 8.5}], "light_atoms_in_r²SCAN": [{"atom": "C#1", "neighbours_Å": {"O#2": 1.369, "O#3": 1.441, "Hf#4": 2.293, "Hf#5": 2.442, "Sc#6": 2.656}, "principal_axes": [{"axis": "-0.18 -0.45 0.88", "force_constant_eV/Å²": 34.5, "own_wavenumber_cm⁻¹": 885, "quartiles_cm⁻¹": [420, 1080, 1080]}, {"axis": "0.15 0.87 0.47", "force_constant_eV/Å²": 22.5, "own_wavenumber_cm⁻¹": 714, "quartiles_cm⁻¹": [350, 860, 860]}, {"axis": "0.97 -0.22 0.09", "force_constant_eV/Å²": 10.5, "own_wavenumber_cm⁻¹": 488, "quartiles_cm⁻¹": [430, 500, 520]}]}], "bonds_by_method_Å": {"C#1–O#2": {"r²SCAN": 1.369, "HSE06": 1.361, "PBEsol": 1.367, "RPBE": 1.376, "r²SCAN on a shifted 2×2×2 k-mesh": 1.369}}, "host_crystal": {"primitive_cell_Å": ["5.1136 0.0000 -0.0068", "0.0000 5.1816 0.0000", "-0.8647 0.0000 5.2237"], "supercell_matrices": {"96 sites": [[0, 0, -2], [2, 0, 1], [-1, -2, 0]]}}, "run_times": ["r²SCAN relaxation, force constants and local modes, in VASP, in the small cell (96 atoms): 2,894 s on 32 vCPUs (Intel Xeon).", "HSE06 relaxation and displacements, in VASP, in the small cell (96 atoms): 13,980 s on 32 vCPUs (AMD EPYC).", "PBEsol relaxation and displacements, in VASP, in the small cell (96 atoms): 2,104 s on 32 vCPUs (Intel Xeon).", "RPBE relaxation and displacements, in VASP, in the small cell (96 atoms): 1,044 s on 32 vCPUs (Intel Xeon).", "r²SCAN relaxation and displacements, in VASP, in the small cell, on a 2×2×2 k-mesh (96 atoms): 2,632 s on 32 vCPUs (AMD EPYC).", "r²SCAN single point at another spin, in VASP, in the small cell (96 atoms): 231 s on 32 vCPUs (Intel Xeon)."]}